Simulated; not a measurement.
{"material": "P4/mbm V₃B₂(100) on R3m InGaZnO₄(11-20)", "family": "metals on semiconductors and insulators", "design": {"substrate": "InGaZnO4", "film": "V3B2", "fit": 1}, "method": "One abrupt interface between two stoichiometric slabs in vacuum, at 0 K, with the film strained to the substrate. Indices are on the axes of each space group's standard setting. Each crystal was relaxed beforehand in r²SCAN+rVV10 in VASP. The learned potential PET-MAD ranked its faces and endings, and with D3 chose the arrangement, and but for magnetic metals and some other magnets set the film's thinning and inner displacements and each slab's far face, which DFT holds as they are. r²SCAN+rVV10 in our DFT code (PAW, 480 eV, dipole correction) relaxed up to 6 Å on each side of the interface, and the same atoms of each slab alone, for up to three pairs of endings. The values are those of the pair with the highest work of separation less the cost of its two cuts, which is the potential's less what the bare slabs gain in DFT. Band edges are those of the unstrained bulk crystals in HSE06, plus any spin–orbit shift from r²SCAN in VASP, lined up by the atoms' potentials in each slab's middle, and followed to the interface along any field there.", "check_against_measurements": {"summary": "The barriers were compared with published measurements on 249 pairs, whatever face was measured and with a pair's two barriers related by its measured gap, and were 0.45 eV off for electrons and 0.53 for holes (root mean square), with the largest misses on wide gaps. Their differences between two substrates under one metal beat predicting none, though for electrons only narrowly without the gaps of over 5 eV, but those between two metals on one substrate didn't: they were 0.44 eV off against 0.38, though 70% of those measured at 0.2 eV or more had the right sign. The works were compared with those of 62 pairs, mostly from liquid drops on ceramics or glass and then raised by 28% (the median by which the solid metals' calculated surface energies exceed their liquids' measured surface tensions), and were 0.76 J/m² too high on average, most of all on nitrides, SiC and diamond, and their differences were worse than predicting none (1.04 against 0.54 J/m²). The dipole is unchecked. Where two metals' barriers were calculated to differ by 0.65 eV or more, the measured difference was typically a third of that, so a ranking of metals is the calculation's, and may not hold in real contacts. The 25 electron barriers that were calculated at 0.6 eV or less, with 1.5 eV or more for holes, were 0.5 eV too low on average. About a fifth of the library was added after this comparison: most of its magnets, ordered alloys and semimetals, every crystal of over 24 atoms, and those with Pr, Nd or a noble gas. Eleven electron barriers with those metals, seven of them Cr's, were then 0.77 eV off, or 0.43 without Cr on BN, which was 2.2 eV too low. Three more were stopped unfinished.", "properties": {"electron barrier": {"bar": "missed, with an error in a change of substrate of 0.63 eV, against a bar of 0.40 and 1.31 for predicting no change", "least_change_taken_as_resolved": "0.65 eV"}, "hole barrier": {"bar": "missed, with an error in a change of substrate of 0.80 eV, against a bar of 0.40 and 1.71 for predicting no change", "least_change_taken_as_resolved": "0.8 eV"}}, "failed": {"a barrier's change between two metals on one substrate": "an error of 0.44 eV, against a bar of 0.40 and 0.38 for predicting no change", "work of separation": "an error in a change of 1.04 J/m², against a bar of 0.45 and 0.54 for predicting no change"}}, "known_limit": "Against measurements of liquid metals on crystals with a gap, this method's works of separation did worse than predicting no change. They are those of ideal, clean faces, and can be many times the measured ones, above all on diamond, SiC and nitrides. Our DFT code often warns that a k-mesh, which is shifted off Γ, lacks the crystal's symmetry. For 107 bulk crystals with that warning, the HSE06 gaps were within 0.1 eV of VASP's. Its effect on the slabs is untested.", "warnings": ["InGaZnO₄ is a small ordered cell, which stands for a crystal whose mixed atoms are usually disordered. Its gap and band edges may differ from a random one's by a few tenths of an eV.", "Nothing tests how far the two crystals would react in time, or whether this interface could be grown. Other faces, endings or oxygen contents can give very different values."], "caution": "Some of these results are doubtful; see the notes after them.", "substrate": {"formula": "InGaZnO4", "space_group": "R3m", "lattice_lengths_A": [3.31, 3.31, 25.721], "face": "(11-20)", "cells_in_the_ending": 1, "outer_planes_before_relaxing": "InGaZnO₄, InGaZnO₄ at 1.7 Å", "on_the_relaxed_bare_face": "each element's outermost atom lies at a depth of 0.0 Å for O, 0.3 Å for In, 0.3 Å for Ga and 0.4 Å for Zn", "hse06_gap_eV": 2.99, "r2scan_rvv10_gap_without_spin_orbit_coupling_eV": 1.71, "spin_orbit_coupling_included": true, "bare_ionisation_energy_eV": 7.15, "bare_electron_affinity_eV": 4.16}, "film": {"formula": "V3B2", "space_group": "P4/mbm", "lattice_lengths_A": [5.698, 5.698, 3.003], "face": "(100)", "cells_in_the_ending": 1, "outer_planes_before_relaxing": "V, B at 0.6 Å, V at 1.0 Å, V at 1.8 Å", "on_the_relaxed_bare_face": "each element's outermost atom lies at a depth of 0.0 Å for V and 0.7 Å for B", "note": "The lattice lengths are the unstrained crystal's, and the bare levels the strained film's.", "bare_work_function_eV": 3.64}, "fit": "6 cells of V₃B₂(100) on 2 of InGaZnO₄(11-20), with [001] along [1-10-1], in 98.3 Å² and 274 atoms; the film is strained by −0.2% and −4.0% in the plane and +1.0% along its normal", "values": {"electron_barrier_eV": -0.03, "hole_barrier_eV": 3.02, "work_of_separation_J_per_m2": 3.41, "shortest_distance_across_A": 1.91, "interface_dipole_eV": -0.49}, "standard_errors": {"electron_barrier_eV": 0.2, "hole_barrier_eV": 0.2, "interface_dipole_eV": 0.2}, "definitions": {"electron_barrier_eV": "The substrate's conduction edge less the Fermi level.", "hole_barrier_eV": "The Fermi level less the substrate's valence edge.", "work_of_separation_J_per_m2": "The energy to part the interface into two relaxed slabs, with the film still strained.", "shortest_distance_across_A": "The shortest distance between an atom of the substrate and one of the film.", "interface_dipole_eV": "How far joining raises the film's levels against the substrate's, from where a common vacuum level puts them.", "standard_errors": "Rough allowances for tied endings, a field in a slab, charge in r²SCAN's bands or a semimetal's gap on the k-mesh. They aren't statistical, and leave out the method's own error."}, "search": ["the learned potential PET-MAD, with D3's dispersion, relaxed 48 placings of 3 pairs of endings, and has a work of separation of 3.54 J/m² for this one", "InGaZnO₄ ends, before relaxing and in one cell of its face, in InGaZnO₄, InGaZnO₄ at 1.7 Å", "V₃B₂ ends, before relaxing and in one cell of its face, in V, B at 0.6 Å, V at 1.0 Å, V at 1.8 Å"], "other_endings": ["in the same DFT with V₃B₂ ending in V, B at 0.4 Å, V at 1.0 Å, B at 1.6 Å, which ranks 0.59 J/m² behind: electron barrier −0.15 eV, hole barrier 3.13 eV, dipole +0.19 eV and work of separation 2.94 J/m², with a bare work function of 4.21 eV for V₃B₂ and V–O nearest across (its joined cell's furthest atom, of O, moved 1.36 Å; less sure, for charge in r²SCAN's own bands, a negative barrier, a rearranged joined cell and the start of a reaction or of mixing)", "in the same DFT with V₃B₂ ending in B, V at 0.4 Å, V at 1.2 Å, B at 1.6 Å, which ranks 0.73 J/m² behind: electron barrier 0.01 eV, hole barrier 2.98 eV, dipole +0.50 eV and work of separation 2.69 J/m², with a bare work function of 4.67 eV for V₃B₂ and B–O nearest across (its joined cell's furthest atom, of O, moved 2.00 Å; less sure, for charge in r²SCAN's own bands, a rearranged joined cell and the start of a reaction or of mixing)"], "bonding": "shortest distance across 1.91 Å (V–O, the film's atom first); contacts within 1.17 times their covalent radii and 0.7 Å of both atoms' shortest: V–O 17.3 per nm² at 1.91–2.14 Å, B–Zn 1.0 per nm² at 2.11 Å, B–Ga 1.0 per nm² at 2.29 Å, B–In 2.0 per nm² at 2.34–2.44 Å, V–Ga 2.0 per nm² at 2.64–2.71 Å, V–In 1.0 per nm² at 2.80 Å", "structure": {"cell_A": [[1.911, 8.574, 0.0], [-11.466, 0.0, 0.0], [0.0, 0.0, 43.2]], "symbols": "Zn In Ga O O O O Zn In Ga O O O O Zn In Ga O O O O Zn In Ga O O O O Zn In Ga O O O O Zn In Ga O O O O Zn In Ga O O O O Zn In Ga O O O O Zn In Ga O O O O Zn In Ga O O O O Zn In Ga O O O O Zn In Ga O O O O Zn In Ga O O O O Zn In Ga O O O O Zn In Ga O O O O Zn In Ga O O O O Zn In Ga O O O O Zn In Ga O O O O Zn In Ga O O O O Zn In Ga O O O O Zn In Ga O O O O Zn In Ga O O O O B V V B V B V V B V B V V B V B V V B V B V V B V B V V B V B V V B V B V V B V B V V B V B V V B V B V V B V B V V B V B V V B V B V V B V B V V B V B V V B V B V V B V B V V B V B V V B V B V V B V B V V B V B V V B V B V V B V B V V B V", "substrate_atoms": 154, "positions_from_the_learned_potential_A": [[-11.1, 0.28, 7.57], [-3.8, 3.44, 7.46], [-2.1, 6.02, 7.47], [-3.95, 5.73, 7.34], [-1.9, 7.83, 7.23], [-1.84, 4.18, 7.2], [0.31, 2.14, 7.31], [-0.9, 8.57, 8.85], [-0.93, 3.05, 8.87], [0.92, 6.09, 8.95], [-0.96, 6.1, 9.01], [1.03, 8.07, 8.84], [-4.85, 4.14, 9.18], [-2.82, 2.0, 8.87], [-9.53, 8.55, 10.62], [-3.82, 2.96, 10.63], [-1.92, 6.05, 10.63], [-3.82, 6.18, 10.61], [-1.86, 8.07, 10.56], [-1.95, 4.1, 10.59], [-0.02, 1.94, 10.6], [-2.87, 0.01, 12.25], [-0.96, 3.03, 12.25], [0.96, 6.06, 12.25], [-0.96, 6.07, 12.25], [0.96, 8.02, 12.25], [-4.78, 4.11, 12.25], [-2.87, 1.97, 12.25], [-0.0, 0.01, 13.91], [-3.82, 3.03, 13.91], [-1.91, 6.06, 13.91], [-3.82, 6.07, 13.91], [-1.91, 8.02, 13.91], [-1.91, 4.11, 13.91], [0.0, 1.97, 13.91], [-2.87, 0.01, 15.56], [-0.96, 3.03, 15.56], [0.96, 6.06, 15.56], [-0.96, 6.07, 15.56], [0.96, 8.02, 15.56], [-4.78, 4.11, 15.56], [-2.87, 1.97, 15.56], [-0.0, 0.01, 17.22], [-3.82, 3.03, 17.22], [-1.91, 6.06, 17.22], [-3.82, 6.07, 17.22], [-1.91, 8.02, 17.22], [-1.91, 4.11, 17.22], [0.0, 1.97, 17.22], [-2.87, 0.01, 18.87], [-0.96, 3.03, 18.87], [0.96, 6.06, 18.87], [-0.96, 6.07, 18.87], [0.96, 8.02, 18.87], [-4.78, 4.11, 18.87], [-2.87, 1.97, 18.87], [0.02, 0.12, 20.36], [-3.79, 3.11, 20.51], [-1.92, 6.06, 20.53], [-3.85, 5.98, 20.55], [-1.91, 7.99, 20.51], [-1.87, 4.12, 20.5], [0.07, 2.06, 20.57], [-3.01, 0.2, 22.19], [-0.82, 3.22, 22.2], [0.89, 6.07, 22.13], [-1.03, 5.81, 22.26], [0.65, 8.01, 21.76], [-4.92, 4.06, 22.2], [-2.76, 2.24, 22.28], [-0.09, 0.06, 23.11], [-3.64, 3.36, 23.9], [-1.85, 6.46, 23.93], [-3.73, 5.76, 23.71], [-1.78, 0.46, 24.63], [-1.3, 3.52, 24.51], [0.31, 1.8, 23.48], [-5.37, 0.28, 7.57], [-9.53, 3.44, 7.46], [-7.84, 6.02, 7.47], [-9.68, 5.73, 7.34], [-7.63, 7.83, 7.23], [-7.58, 4.18, 7.2], [-5.42, 2.14, 7.31], [-6.64, 8.57, 8.85], [-6.66, 3.05, 8.87], [-4.81, 6.09, 8.95], [-6.7, 6.1, 9.01], [-4.71, 8.07, 8.84], [0.88, 4.14, 9.18], [-8.55, 2.0, 8.87], [-3.8, 8.55, 10.62], [-9.55, 2.96, 10.63], [-7.65, 6.05, 10.63], [-9.55, 6.18, 10.61], [-7.6, 8.07, 10.56], [-7.68, 4.1, 10.59], [-5.75, 1.94, 10.6], [-8.6, 0.01, 12.25], [-6.69, 3.03, 12.25], [-4.78, 6.06, 12.25], [-6.69, 6.07, 12.25], [-4.78, 8.02, 12.25], [-10.51, 4.11, 12.25], [-8.6, 1.97, 12.25], [-5.73, 0.01, 13.91], [-9.55, 3.03, 13.91], [-7.64, 6.06, 13.91], [-9.55, 6.07, 13.91], [-7.64, 8.02, 13.91], [-7.64, 4.11, 13.91], [-5.73, 1.97, 13.91], [-8.6, 0.01, 15.56], [-6.69, 3.03, 15.56], [-4.78, 6.06, 15.56], [-6.69, 6.07, 15.56], [-4.78, 8.02, 15.56], [-10.51, 4.11, 15.56], [-8.6, 1.97, 15.56], [-5.73, 0.01, 17.22], [-9.55, 3.03, 17.22], [-7.64, 6.06, 17.22], [-9.55, 6.07, 17.22], [-7.64, 8.02, 17.22], [-7.64, 4.11, 17.22], [-5.73, 1.97, 17.22], [-8.6, 0.01, 18.87], [-6.69, 3.03, 18.87], [-4.78, 6.06, 18.87], [-6.69, 6.07, 18.87], [-4.78, 8.02, 18.87], [-10.51, 4.11, 18.87], [-8.6, 1.97, 18.87], [-3.78, 8.54, 20.46], [-9.52, 3.14, 20.55], [-7.65, 6.07, 20.57], [-9.54, 5.97, 20.53], [-7.67, 8.05, 20.55], [-7.57, 4.12, 20.63], [-5.66, 1.93, 20.49], [-6.46, 8.57, 22.0], [-6.62, 2.85, 22.12], [-4.82, 6.06, 22.2], [-6.83, 6.31, 22.35], [-4.64, 8.0, 22.18], [-10.35, 4.18, 22.47], [-8.53, 1.94, 22.18], [-4.9, 0.05, 23.58], [-9.3, 2.74, 24.09], [-7.68, 6.44, 24.13], [-9.52, 6.74, 23.6], [-6.0, 7.67, 24.62], [-6.55, 4.89, 24.63], [-6.04, 1.74, 23.94], [-8.21, 3.75, 36.0], [-9.98, 2.68, 35.76], [-7.3, 2.0, 35.05], [0.65, 4.44, 34.6], [-8.75, 3.89, 33.94], [-6.65, 3.34, 33.38], [0.65, 2.93, 32.93], [-8.09, 2.21, 32.13], [-9.36, 4.05, 31.74], [-6.05, 3.18, 31.11], [-8.15, 3.74, 30.47], [-10.05, 2.72, 30.09], [-7.34, 2.01, 29.27], [0.61, 4.46, 28.88], [-8.75, 3.89, 28.24], [-6.66, 3.35, 27.58], [0.63, 2.94, 27.22], [-8.12, 2.22, 26.45], [-9.39, 4.12, 26.09], [-6.07, 3.14, 25.3], [-2.16, 5.17, 36.0], [-3.93, 4.11, 35.76], [-1.25, 3.43, 35.05], [-4.77, 5.86, 34.6], [-2.7, 5.32, 33.94], [-0.6, 4.77, 33.38], [-4.77, 4.36, 32.93], [-2.04, 3.64, 32.13], [-3.31, 5.48, 31.74], [0.0, 4.61, 31.11], [-2.09, 5.17, 30.49], [-4.0, 4.15, 30.1], [-1.29, 3.42, 29.26], [-4.81, 5.89, 28.9], [-2.68, 5.32, 28.32], [-0.62, 4.77, 27.59], [-4.76, 4.38, 27.27], [-2.06, 3.64, 26.4], [-3.24, 5.49, 26.32], [-0.0, 4.64, 25.35], [-8.85, 0.89, 36.0], [-8.7, 8.4, 35.76], [-6.02, 7.71, 35.05], [0.01, 1.58, 34.6], [-9.39, 1.03, 33.94], [-7.29, 0.48, 33.38], [0.01, 0.07, 32.93], [-6.82, 7.93, 32.13], [-9.99, 1.19, 31.74], [-6.68, 0.32, 31.11], [-8.79, 0.89, 30.47], [-8.78, 8.44, 30.09], [-6.07, 7.72, 29.27], [-0.04, 1.59, 28.86], [-9.39, 1.03, 28.27], [-7.31, 0.48, 27.57], [-11.44, 0.06, 27.2], [-6.84, 7.93, 26.4], [-10.01, 1.21, 26.16], [-6.74, 0.49, 25.27], [-2.8, 2.32, 36.0], [-4.56, 1.25, 35.76], [-1.88, 0.57, 35.05], [-5.4, 3.01, 34.6], [-3.34, 2.46, 33.94], [-1.24, 1.91, 33.38], [-5.4, 1.5, 32.93], [-2.68, 0.79, 32.13], [-3.94, 2.62, 31.74], [-0.63, 1.75, 31.11], [-2.74, 2.31, 30.46], [-4.63, 1.29, 30.08], [-1.93, 0.58, 29.24], [-5.44, 3.03, 28.88], [-3.34, 2.46, 28.23], [-1.27, 1.89, 27.53], [-5.42, 1.51, 27.23], [-2.74, 0.76, 26.33], [-4.02, 2.65, 26.1], [-0.56, 1.78, 25.28], [-7.58, 6.6, 36.0], [-9.34, 5.54, 35.76], [-6.66, 4.86, 35.05], [1.28, 7.29, 34.6], [-8.11, 6.75, 33.94], [-6.02, 6.2, 33.38], [1.28, 5.79, 32.93], [-7.45, 5.07, 32.13], [-8.72, 6.91, 31.74], [-5.41, 6.04, 31.11], [-7.51, 6.6, 30.48], [-9.41, 5.58, 30.09], [-6.7, 4.87, 29.27], [1.25, 7.32, 28.87], [-8.1, 6.75, 28.28], [-6.02, 6.21, 27.57], [-10.17, 5.79, 27.24], [-7.45, 5.07, 26.44], [-8.66, 6.88, 26.17], [-5.02, 6.04, 25.3], [-1.53, 8.03, 36.0], [-3.29, 6.97, 35.76], [-0.61, 6.29, 35.05], [-6.04, 0.15, 34.6], [-2.06, 8.18, 33.94], [0.03, 7.62, 33.38], [-4.13, 7.22, 32.93], [-1.4, 6.5, 32.13], [-2.67, 8.34, 31.74], [0.64, 7.47, 31.11], [-1.46, 8.03, 30.46], [-3.36, 7.01, 30.1], [-0.64, 6.3, 29.27], [-6.09, 0.18, 28.88], [-2.07, 8.18, 28.22], [0.04, 7.64, 27.56], [-4.14, 7.23, 27.29], [-1.39, 6.49, 26.44], [-2.82, 8.34, 26.02], [0.75, 7.39, 25.34]], "relaxed_positions_A": [[-11.1, 0.28, 7.57], [-3.8, 3.44, 7.46], [-2.1, 6.02, 7.47], [-3.95, 5.73, 7.34], [-1.9, 7.83, 7.23], [-1.84, 4.18, 7.2], [0.31, 2.14, 7.31], [-0.9, 8.57, 8.85], [-0.93, 3.05, 8.87], [0.92, 6.09, 8.95], [-0.96, 6.1, 9.01], [1.03, 8.07, 8.84], [-4.85, 4.14, 9.18], [-2.82, 2.0, 8.87], [-9.53, 8.55, 10.62], [-3.82, 2.96, 10.63], [-1.92, 6.05, 10.63], [-3.82, 6.18, 10.61], [-1.86, 8.07, 10.56], [-1.95, 4.1, 10.59], [-0.02, 1.94, 10.6], [-2.87, 0.01, 12.25], [-0.96, 3.03, 12.25], [0.96, 6.06, 12.25], [-0.96, 6.07, 12.25], [0.96, 8.02, 12.25], [-4.78, 4.11, 12.25], [-2.87, 1.97, 12.25], [0.0, 0.01, 13.91], [-3.82, 3.03, 13.91], [-1.91, 6.06, 13.91], [-3.82, 6.07, 13.91], [-1.91, 8.02, 13.91], [-1.91, 4.11, 13.91], [0.0, 1.97, 13.91], [-2.87, 0.01, 15.56], [-0.96, 3.03, 15.56], [0.96, 6.06, 15.56], [-0.96, 6.07, 15.56], [0.96, 8.02, 15.56], [-4.78, 4.11, 15.56], [-2.87, 1.97, 15.56], [0.0, 0.01, 17.22], [-3.82, 3.03, 17.22], [-1.91, 6.06, 17.22], [-3.82, 6.07, 17.22], [-1.91, 8.02, 17.22], [-1.91, 4.11, 17.22], [0.0, 1.97, 17.22], [-2.87, 0.01, 18.87], [-0.96, 3.03, 18.87], [0.96, 6.06, 18.87], [-0.96, 6.07, 18.87], [0.96, 8.02, 18.87], [-4.78, 4.11, 18.87], [-2.87, 1.97, 18.87], [-0.0, 0.13, 20.38], [-3.8, 3.12, 20.53], [-1.93, 6.05, 20.54], [-3.84, 5.95, 20.53], [-1.94, 7.99, 20.49], [-1.87, 4.11, 20.49], [0.06, 2.06, 20.56], [-3.09, 0.18, 22.15], [-0.82, 3.22, 22.21], [0.87, 6.08, 22.12], [-1.05, 5.83, 22.25], [0.61, 8.02, 21.74], [-4.94, 4.07, 22.2], [-2.76, 2.25, 22.27], [-0.18, 0.09, 23.12], [-3.61, 3.42, 23.91], [-1.89, 6.54, 23.95], [-3.74, 5.78, 23.7], [-1.72, 0.43, 24.7], [-1.32, 3.51, 24.49], [0.3, 1.81, 23.49], [-5.37, 0.28, 7.57], [-9.53, 3.44, 7.46], [-7.84, 6.02, 7.47], [-9.68, 5.73, 7.34], [-7.63, 7.83, 7.23], [-7.58, 4.18, 7.2], [-5.42, 2.14, 7.31], [-6.64, 8.57, 8.85], [-6.66, 3.05, 8.87], [-4.81, 6.09, 8.95], [-6.7, 6.1, 9.01], [-4.71, 8.07, 8.84], [0.88, 4.14, 9.18], [-8.55, 2.0, 8.87], [-3.8, 8.55, 10.62], [-9.55, 2.96, 10.63], [-7.65, 6.05, 10.63], [-9.55, 6.18, 10.61], [-7.6, 8.07, 10.56], [-7.68, 4.1, 10.59], [-5.75, 1.94, 10.6], [-8.6, 0.01, 12.25], [-6.69, 3.03, 12.25], [-4.78, 6.06, 12.25], [-6.69, 6.07, 12.25], [-4.78, 8.02, 12.25], [-10.51, 4.11, 12.25], [-8.6, 1.97, 12.25], [-5.73, 0.01, 13.91], [-9.55, 3.03, 13.91], [-7.64, 6.06, 13.91], [-9.55, 6.07, 13.91], [-7.64, 8.02, 13.91], [-7.64, 4.11, 13.91], [-5.73, 1.97, 13.91], [-8.6, 0.01, 15.56], [-6.69, 3.03, 15.56], [-4.78, 6.06, 15.56], [-6.69, 6.07, 15.56], [-4.78, 8.02, 15.56], [-10.51, 4.11, 15.56], [-8.6, 1.97, 15.56], [-5.73, 0.01, 17.22], [-9.55, 3.03, 17.22], [-7.64, 6.06, 17.22], [-9.55, 6.07, 17.22], [-7.64, 8.02, 17.22], [-7.64, 4.11, 17.22], [-5.73, 1.97, 17.22], [-8.6, 0.01, 18.87], [-6.69, 3.03, 18.87], [-4.78, 6.06, 18.87], [-6.69, 6.07, 18.87], [-4.78, 8.02, 18.87], [-10.51, 4.11, 18.87], [-8.6, 1.97, 18.87], [-3.81, 8.55, 20.51], [-9.52, 3.13, 20.57], [-7.67, 6.05, 20.59], [-9.56, 5.98, 20.52], [-7.71, 8.03, 20.51], [-7.57, 4.1, 20.62], [-5.67, 1.94, 20.49], [-6.53, 8.57, 21.96], [-6.63, 2.82, 22.15], [-4.86, 6.07, 22.19], [-6.9, 6.28, 22.37], [-4.77, 7.94, 22.08], [-10.35, 4.18, 22.4], [-8.55, 1.93, 22.17], [-4.32, 0.43, 24.15], [-9.32, 2.79, 24.1], [-7.71, 6.41, 24.16], [-9.57, 6.76, 23.61], [-5.95, 7.63, 24.65], [-6.53, 4.87, 24.65], [-6.06, 1.73, 23.99], [-8.19, 3.75, 36.08], [-9.96, 2.68, 35.85], [-7.28, 2.0, 35.13], [0.67, 4.44, 34.68], [-8.73, 3.9, 34.02], [-6.63, 3.34, 33.46], [0.67, 2.93, 33.01], [-8.07, 2.22, 32.21], [-9.34, 4.06, 31.82], [-6.03, 3.19, 31.19], [-8.13, 3.74, 30.54], [-10.03, 2.72, 30.16], [-7.32, 2.01, 29.33], [0.63, 4.46, 28.96], [-8.72, 3.89, 28.3], [-6.62, 3.36, 27.65], [0.64, 2.95, 27.31], [-8.07, 2.21, 26.54], [-9.43, 4.12, 26.13], [-6.09, 3.15, 25.37], [-2.14, 5.18, 36.08], [-3.91, 4.11, 35.85], [-1.23, 3.43, 35.13], [-4.75, 5.87, 34.68], [-2.68, 5.32, 34.02], [-0.58, 4.77, 33.46], [-4.75, 4.36, 33.01], [-2.02, 3.65, 32.21], [-3.29, 5.49, 31.82], [0.02, 4.62, 31.19], [-2.07, 5.17, 30.56], [-3.97, 4.15, 30.17], [-1.27, 3.43, 29.33], [-4.79, 5.89, 28.96], [-2.66, 5.32, 28.39], [-0.58, 4.78, 27.69], [-4.72, 4.38, 27.34], [-2.0, 3.64, 26.51], [-3.22, 5.52, 26.33], [-0.14, 4.7, 25.44], [-8.83, 0.89, 36.08], [-8.68, 8.4, 35.85], [-6.0, 7.72, 35.13], [0.03, 1.58, 34.68], [-9.37, 1.04, 34.02], [-7.27, 0.48, 33.46], [0.03, 0.08, 33.01], [-6.8, 7.93, 32.21], [-9.97, 1.2, 31.82], [-6.66, 0.33, 31.19], [-8.76, 0.89, 30.55], [-8.75, 8.44, 30.16], [-6.04, 7.73, 29.34], [-0.01, 1.6, 28.94], [-9.35, 1.04, 28.32], [-7.27, 0.47, 27.64], [-11.4, 0.06, 27.29], [-6.8, 7.94, 26.42], [-10.0, 1.25, 26.17], [-6.68, 0.41, 25.29], [-2.78, 2.32, 36.08], [-4.54, 1.26, 35.85], [-1.86, 0.57, 35.13], [-5.38, 3.01, 34.68], [-3.32, 2.47, 34.02], [-1.22, 1.91, 33.46], [-5.38, 1.51, 33.01], [-2.66, 0.79, 32.21], [-3.92, 2.63, 31.82], [-0.61, 1.76, 31.19], [-2.72, 2.31, 30.54], [-4.61, 1.3, 30.16], [-1.9, 0.58, 29.32], [-5.42, 3.03, 28.95], [-3.31, 2.46, 28.29], [-1.23, 1.89, 27.62], [-5.39, 1.52, 27.32], [-2.66, 0.75, 26.41], [-4.0, 2.63, 26.08], [-0.52, 1.81, 25.33], [-7.56, 6.61, 36.08], [-9.32, 5.54, 35.85], [-6.64, 4.86, 35.13], [1.3, 7.3, 34.68], [-8.09, 6.75, 34.02], [-6.0, 6.2, 33.46], [1.3, 5.79, 33.01], [-7.43, 5.08, 32.21], [-8.7, 6.91, 31.82], [-5.39, 6.04, 31.19], [-7.49, 6.6, 30.55], [-9.39, 5.58, 30.17], [-6.68, 4.87, 29.34], [1.28, 7.32, 28.95], [-8.06, 6.75, 28.34], [-5.98, 6.2, 27.61], [-10.14, 5.79, 27.32], [-7.42, 5.06, 26.49], [-8.64, 6.88, 26.2], [-4.98, 6.01, 25.32], [-1.51, 8.04, 36.08], [-3.27, 6.97, 35.85], [-0.59, 6.29, 35.13], [-6.02, 0.15, 34.68], [-2.04, 8.18, 34.02], [0.05, 7.63, 33.46], [-4.11, 7.22, 33.01], [-1.38, 6.51, 32.21], [-2.65, 8.34, 31.82], [0.66, 7.47, 31.19], [-1.44, 8.04, 30.54], [-3.34, 7.01, 30.17], [-0.62, 6.3, 29.34], [-6.06, 0.17, 28.95], [-2.03, 8.18, 28.3], [0.08, 7.64, 27.63], [-4.1, 7.24, 27.35], [-1.34, 6.48, 26.53], [-2.74, 8.35, 26.13], [0.88, 7.34, 25.39]], "largest_force_eV_per_A": 0.033}, "notes_on_the_results": {"warnings": ["The Fermi level has reached r²SCAN's own conduction band, whose carriers hold it back, so the barriers are less sure. The edges are read just behind the relaxed atoms.", "A negative barrier's size isn't reliable, since the edges were corrected after the charge had settled, and the k-mesh misses the band's extremum. It means that there is little or no barrier, and that the other is about the gap.", "The joined cell has rearranged, moving an atom of O in InGaZnO₄ by 2.5 Å, and another search could end elsewhere.", "The crystals have begun to react or mix, and the values include that. These atoms have lost at least half of their shortest bonds to their own crystal, and are bonded to the other: 1 Ga of InGaZnO₄ (from O to V), 2 O of InGaZnO₄ (from Zn to V), 1 Zn of InGaZnO₄ (from O to B) and 1 O of InGaZnO₄ (from In to V)."]}, "run_times": ["structure search with the learned potential PET-MAD and D3 (274 atoms): 1,379 s on 16 vCPUs (AMD EPYC).", "r²SCAN+rVV10 potentials and edges of a bulk crystal in our DFT code (7 atoms): 7 s on 16 vCPUs (AMD EPYC).", "HSE06 band edges of a bulk crystal in our DFT code (7 atoms): 10 s on 16 vCPUs (AMD EPYC).", "r²SCAN+rVV10 relaxation of a slab in our DFT code, 7 runs (120 to 274 atoms): 64 to 1,807 s each on 16 vCPUs (AMD EPYC).", "r²SCAN+rVV10 single point of a slab in our DFT code, 3 runs (274 atoms): 441 to 1,340 s each on 60 vCPUs (AMD EPYC, Intel Xeon).", "r²SCAN+rVV10 single point of a slab in our DFT code, 4 runs (120 to 154 atoms): 67 to 253 s each on 16 vCPUs (AMD EPYC, Intel Xeon)."]}